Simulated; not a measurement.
{"formula": "Ti3Rh12Sn", "space_group": "P4/mmm", "property": "Bader charges", "method": {"name": "r²SCAN, with Bader's analysis of the density", "program": "our DFT code", "known_error": "In our tests on over 100 crystals, our DFT code's and VASP's mean charges of an element differed by 0.01 e in the median, and by about 0.3 e at most, in perchlorates, where our DFT code's match a calculation with all the electrons."}, "notes": ["Sites are numbered by element in the order of the structure's list, and are given only where an element's atoms differ by 0.05 e or more.", "A Bader charge is not an oxidation state: in a salt it's usually smaller, and in an alloy it also counts how the atoms share the space.", "Our own script averages the atoms' charges, and gives any maximum of the density on a bond between two like atoms of a non-metal or metalloid to those atoms.", "Electrons between the atoms, as in an electride, count as an atom's unless the density has a maximum there.", "The values leave out spin–orbit coupling."], "values": {"mean_charges_e": {"Ti": 1.57, "Rh": -0.47, "Sn": 0.88}, "charges_of_unlike_sites_e": {"Rh1": -0.5, "Rh2": -0.39, "Rh3": -0.47, "Rh4": -0.52, "Rh5": -0.42}, "mean_basin_volumes_Å3": {"Ti": 8.9, "Rh": 15.6, "Sn": 14.1}}, "structure": {"cell": {"a": 3.848, "c": 15.391}, "sites": [["Ti", "1a", 0, 0, 0], ["Ti", "2g", 0, 0, 0.249], ["Rh", "1c", 0.5, 0.5, 0], ["Rh", "1d", 0.5, 0.5, 0.5], ["Rh", "2h", 0.5, 0.5, 0.2457], ["Rh", "4i", 0, 0.5, 0.1229], ["Rh", "4i", 0, 0.5, 0.3677], ["Sn", "1b", 0, 0, 0.5]], "relaxed_in": "r²SCAN", "starting_structure": "a guess, made by putting other elements into another crystal's structure, and relaxing or resizing it with learned potentials"}, "ground_state": {"method": "r²SCAN", "program": "our DFT code", "energy_above_hull_meV_per_atom": 2, "magnetic_order": "none"}, "run_times": {"this_property": ["Our DFT code, r²SCAN single point with Bader charges (16 atoms, 864 k-points): 35 s on 16 vCPUs (Intel Xeon)."]}}